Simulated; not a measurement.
{"material": "amorphous Al₆₅Sc₂₉Si₆ oxide", "family": "silicate, aluminate and oxynitride glasses", "design": {"Al": 65, "Mg": 0, "Sr": 0, "La": 0, "Y": 0, "Sc": 29, "Ta": 0, "Ti": 0, "nitrogen": 0}, "nominal_atomic_percent": {"Al": 25.69, "Sc": 11.46, "Si": 2.37, "O": 60.47}, "method": "One small cell of this glass, which a learned potential quenched from the melt. r²SCAN in the DFT code relaxed the atoms without spin, in a cell whose volume the potential had set, and HSE06 was run on the result. A gap lies between a cell's highest filled and lowest empty levels at Γ, so tail and defect states count. The formation energy is from the elements' crystals and O₂ and N₂ molecules, with no correction. The quench is many orders of magnitude faster than any real melt's, and the glass has no hydrogen or pores, so a deposited film may be denser or lighter. This composition may crystallise or unmix when it is really melted.", "check_against_measurements": "None of these values has been checked against measurements.", "atoms_in_the_cell": {"Al": 21, "O": 49, "Sc": 9, "Si": 2}, "shows_crystalline_order": false, "formation_energy_ev_per_atom": -3.27, "r2scan_gap_ev": 4.565, "hse06_gap_ev": 5.693, "relaxation": {"converged": true, "steps": 8, "energy_change_ev": -0.105, "largest_force_left_ev_per_angstrom": 0.059}, "structure_from_the_learned_potential": {"cubic_cell_side_angstrom": 9.867, "positions_angstrom": {"Al": [[3.562, 9.829, 9.305], [8.695, 6.39, 1.974], [0.789, 7.524, 5.94], [3.44, 0.397, 2.632], [1.23, 2.519, 8.877], [0.602, 3.735, 2.027], [5.881, 5.516, 3.329], [2.502, 5.435, 7.96], [5.055, 2.571, 3.938], [7.415, 6.858, 5.144], [1.848, 5.844, 3.425], [8.313, 2.037, 0.458], [3.09, 4.131, 0.944], [1.532, 8.355, 1.677], [3.653, 7.599, 4.432], [4.63, 5.062, 5.609], [5.153, 7.203, 7.493], [5.47, 1.812, 0.53], [2.297, 3.163, 4.159], [7.723, 6.456, 8.561], [5.362, 9.481, 5.131]], "O": [[2.44, 8.693, 0.262], [6.2, 3.727, 3.275], [8.669, 0.812, 3.742], [6.28, 5.498, 5.251], [4.414, 8.286, 8.707], [2.467, 1.257, 8.52], [5.218, 5.893, 1.695], [7.485, 6.396, 3.288], [8.026, 5.831, 0.45], [9.708, 7.867, 1.406], [0.239, 5.461, 2.549], [2.583, 7.044, 2.232], [5.711, 2.963, 7.102], [4.214, 0.545, 1.082], [0.203, 9.19, 6.018], [2.989, 5.515, 9.668], [5.928, 6.112, 8.842], [9.367, 2.416, 8.748], [7.297, 8.478, 1.377], [1.608, 4.725, 4.881], [1.953, 1.832, 5.443], [4.656, 0.692, 6.395], [2.495, 4.329, 2.6], [4.019, 3.467, 5.153], [9.081, 0.424, 0.498], [8.467, 5.061, 7.721], [3.527, 2.013, 3.256], [6.932, 2.883, 9.478], [1.92, 7.363, 4.621], [4.185, 5.955, 4.098], [8.806, 3.218, 1.694], [7.285, 0.879, 7.212], [4.011, 5.737, 7.082], [9.158, 6.665, 5.492], [5.121, 1.003, 8.829], [6.835, 1.403, 1.577], [8.52, 8.145, 8.829], [1.891, 3.757, 7.685], [0.693, 2.626, 3.421], [6.985, 7.372, 7.012], [1.262, 6.437, 7.249], [5.986, 1.128, 4.239], [4.602, 3.349, 0.677], [4.593, 8.003, 5.898], [7.002, 8.667, 4.874], [4.325, 9.062, 3.645], [8.692, 3.317, 5.598], [1.758, 9.713, 2.801], [1.566, 3.258, 0.569]], "Sc": [[0.68, 0.693, 4.365], [8.22, 9.032, 6.836], [6.255, 4.738, 0.383], [3.21, 2.251, 6.81], [7.84, 3.162, 7.538], [3.983, 7.114, 0.561], [7.116, 9.777, 2.93], [8.226, 2.764, 3.682], [0.07, 4.823, 6.216]], "Si": [[8.607, 8.774, 0.482], [5.758, 1.38, 7.394]]}}, "structure_relaxed_by_dft": {"cubic_cell_side_angstrom": 9.867, "positions_angstrom": {"Al": [[3.562, 9.817, 9.31], [8.717, 6.342, 1.978], [0.783, 7.538, 5.941], [3.43, 0.402, 2.633], [1.233, 2.509, 8.882], [0.615, 3.716, 2.045], [5.865, 5.546, 3.315], [2.49, 5.434, 7.95], [5.071, 2.581, 3.953], [7.415, 6.872, 5.132], [1.921, 5.837, 3.435], [8.322, 2.044, 0.459], [3.093, 4.106, 0.932], [1.494, 8.369, 1.663], [3.652, 7.642, 4.51], [4.603, 5.079, 5.603], [5.164, 7.198, 7.521], [5.489, 1.807, 0.52], [2.314, 3.159, 4.16], [7.738, 6.427, 8.584], [5.39, 9.514, 5.136]], "O": [[2.413, 8.693, 0.249], [6.191, 3.757, 3.275], [8.688, 0.797, 3.676], [6.239, 5.549, 5.224], [4.412, 8.259, 8.748], [2.465, 1.244, 8.508], [5.204, 5.902, 1.682], [7.484, 6.418, 3.276], [8.016, 5.804, 0.467], [9.654, 7.878, 1.446], [0.262, 5.438, 2.567], [2.532, 7.051, 2.2], [5.791, 2.969, 7.1], [4.209, 0.538, 1.084], [0.176, 9.193, 6.012], [2.976, 5.5, 9.66], [5.942, 6.073, 8.821], [9.374, 2.423, 8.754], [7.221, 8.529, 1.313], [1.633, 4.716, 4.881], [1.973, 1.805, 5.448], [4.672, 0.74, 6.382], [2.523, 4.317, 2.592], [4.036, 3.469, 5.172], [9.071, 0.413, 0.479], [8.487, 5.055, 7.711], [3.554, 2.007, 3.27], [6.946, 2.874, 9.49], [1.924, 7.39, 4.628], [4.127, 5.99, 4.101], [8.814, 3.204, 1.722], [7.288, 0.842, 7.224], [4.001, 5.759, 7.075], [9.16, 6.665, 5.482], [5.125, 1.002, 8.819], [6.836, 1.426, 1.612], [8.534, 8.108, 8.837], [1.907, 3.744, 7.69], [0.732, 2.601, 3.427], [7.003, 7.358, 7.019], [1.252, 6.433, 7.233], [6.041, 1.159, 4.244], [4.604, 3.336, 0.642], [4.613, 8.041, 5.944], [7.016, 8.678, 4.879], [4.317, 9.081, 3.674], [8.686, 3.328, 5.57], [1.746, 9.717, 2.799], [1.572, 3.222, 0.584]], "Sc": [[0.665, 0.695, 4.349], [8.219, 9.015, 6.871], [6.227, 4.728, 0.373], [3.188, 2.225, 6.821], [7.864, 3.178, 7.527], [3.921, 7.113, 0.581], [7.119, 9.765, 2.898], [8.166, 2.733, 3.652], [0.055, 4.841, 6.179]], "Si": [[8.569, 8.772, 0.478], [5.779, 1.393, 7.396]]}}, "run_times": ["a learned potential's quench at 7 K/ps in LAMMPS, 4 melts to a run, 4 runs (397 to 400 atoms): 3,712 to 4,148 s each on 4 vCPUs (AMD EPYC).", "a learned potential's quench of 6 small cells in LAMMPS (81 atoms): 359 s on 4 vCPUs (AMD EPYC).", "r²SCAN relaxation, 6 runs (81 atoms): 47 to 76 s each on 16 vCPUs (Intel Xeon).", "r²SCAN single point, 6 runs (81 atoms): 9 to 11 s each on 16 vCPUs (Intel Xeon).", "HSE06 single point, 6 runs (81 atoms): 21 to 34 s each on 16 vCPUs (Intel Xeon)."]}